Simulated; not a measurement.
{"series": "Pt clusters on bare TiN(100)", "what_changes": "the number of atoms", "about": "These values are gathered from the members' own records, and the series may have further members that aren't given here. A pair of members is compared in the methods that have both. The methods disagree on it if two put it in opposite orders, each by more than any stated margin, and it's otherwise too close to tell if one is within that margin. Signs are counted likewise. A percentage is null where the mean size is within the margin. Agreement between methods doesn't show that they're right.", "quantities": [{"quantity": "heaped less flat, for the whole cluster (positive if flat is lower), in eV", "methods_and_checks": ["Slab DFT in our DFT code, on the lowest flat and heaped clusters that a search with learned potentials and DFT found. Each semilocal method relaxed those, and any hybrid's or VASP's values are single points. A positive binding is a gain. One that breaks or much stretches a bond of the slab counts as reacted, and is used only where no other was found, or where most clusters react. A cluster is heaped if an atom sits on top of others, or stands over 1.2 Å above one and clearly further from the slab, so an upright one counts. Any other is called flat, and can be tilted, puckered or even three-dimensional. Either may be a saddle. This method missed our own marks against measurements. In r²SCAN+rVV10, dimers' binding on metals had a median error of 47% (0.09 eV; always guessing the measured median gives 34%), too strong in 6 of 14, with the right sign in 10 of 11 changes over 0.1 eV. Lone atoms' binding, nearly all on metals, had a median error of 26% (0.53 eV; always guessing the measured median gives 15%), too strong in 21 of 26, with the right sign in 48 of 62 changes over 0.1 eV. Whether the flat cluster of six is the lower gave the observed wetting in 50 of 59 pairs, and wrongly said 'wets' in 9 and 'does not wet' in 0, while guessing that metals alone are wetted gets 50. No nitride, silica or passivated face was among these. The search can miss a form's lowest cluster, and the slab, its mesh or a sheet's cell can be too small. A search of twice the effort from another seed, on 25 random pairs whose surface mostly stays intact, ended over 0.1 eV lower for 8 of 129 structures and as much higher for 1 (by at most 1.2 eV, or 11% of that one's binding against free atoms). It found 6 forms that the first hadn't, and missed 3. With a denser mesh (and a metal one layer thicker) or a wider sheet, the binding per atom of 12 clusters of four against free atoms moved by at most 0.09 eV (2%). Heaped less flat moved by at most 0.11 eV (10% of its mean size), but for one case whose new search missed the lowest heap, by 2.0 eV."], "members": [{"member": "2 atoms", "note": "Its own record lists doubts.", "r²SCAN+rVV10": 0.76, "RPBE": 0.27, "PBEsol": 0.46}, {"member": "3 atoms", "note": "Its own record lists doubts.", "r²SCAN+rVV10": 0.1, "RPBE": -0.02, "PBEsol": -0.48}, {"member": "4 atoms", "note": "Its own record lists doubts.", "r²SCAN+rVV10": -0.41, "RPBE": -0.28, "PBEsol": -0.9}, {"member": "5 atoms", "note": "Its own record lists doubts.", "r²SCAN+rVV10": 0.01, "RPBE": 0.01, "PBEsol": -0.67}, {"member": "6 atoms", "note": "Its own record lists doubts.", "r²SCAN+rVV10": 0.19, "RPBE": 0.39, "PBEsol": -0.89}], "agreement": {"margin": 0.05, "all methods": {"on_each_member's_sign": {"agree": 2, "disagree": 2, "too_close_to_tell": 1}, "on_each_pair's_order": {"agree": 5, "disagree": 3, "too_close_to_tell": 2}}, "RPBE against r²SCAN+rVV10": {"on_each_member's_sign": {"agree": 3, "disagree": 0, "too_close_to_tell": 2}, "on_each_pair's_order": {"agree": 8, "disagree": 1, "too_close_to_tell": 1}, "mean_difference": -0.056, "mean_absolute_difference_as_percent_of_the_mean_size": 63.9, "mean_absolute_difference_in_changes_between_members_as_percent_of_their_mean_size": 64.7}, "PBEsol against r²SCAN+rVV10": {"on_each_member's_sign": {"agree": 2, "disagree": 2, "too_close_to_tell": 1}, "on_each_pair's_order": {"agree": 7, "disagree": 2, "too_close_to_tell": 1}, "mean_difference": -0.626, "mean_absolute_difference_as_percent_of_the_mean_size": 212.9, "mean_absolute_difference_in_changes_between_members_as_percent_of_their_mean_size": 69.4}}}, {"quantity": "binding of the last atom, against a lone adatom, in eV", "methods_and_checks": ["Slab DFT in our DFT code, on the lowest flat and heaped clusters that a search with learned potentials and DFT found. Each semilocal method relaxed those, and any hybrid's or VASP's values are single points. A positive binding is a gain. One that breaks or much stretches a bond of the slab counts as reacted, and is used only where no other was found, or where most clusters react. A cluster is heaped if an atom sits on top of others, or stands over 1.2 Å above one and clearly further from the slab, so an upright one counts. Any other is called flat, and can be tilted, puckered or even three-dimensional. Either may be a saddle. This method missed our own marks against measurements. In r²SCAN+rVV10, dimers' binding on metals had a median error of 47% (0.09 eV; always guessing the measured median gives 34%), too strong in 6 of 14, with the right sign in 10 of 11 changes over 0.1 eV. Lone atoms' binding, nearly all on metals, had a median error of 26% (0.53 eV; always guessing the measured median gives 15%), too strong in 21 of 26, with the right sign in 48 of 62 changes over 0.1 eV. Whether the flat cluster of six is the lower gave the observed wetting in 50 of 59 pairs, and wrongly said 'wets' in 9 and 'does not wet' in 0, while guessing that metals alone are wetted gets 50. No nitride, silica or passivated face was among these. The search can miss a form's lowest cluster, and the slab, its mesh or a sheet's cell can be too small. A search of twice the effort from another seed, on 25 random pairs whose surface mostly stays intact, ended over 0.1 eV lower for 8 of 129 structures and as much higher for 1 (by at most 1.2 eV, or 11% of that one's binding against free atoms). It found 6 forms that the first hadn't, and missed 3. With a denser mesh (and a metal one layer thicker) or a wider sheet, the binding per atom of 12 clusters of four against free atoms moved by at most 0.09 eV (2%). Heaped less flat moved by at most 0.11 eV (10% of its mean size), but for one case whose new search missed the lowest heap, by 2.0 eV."], "members": [{"member": "2 atoms", "note": "Its own record lists doubts.", "r²SCAN+rVV10": 0.65, "RPBE": 0.44, "PBEsol": 0.78}, {"member": "3 atoms", "note": "Its own record lists doubts.", "r²SCAN+rVV10": 1.22, "RPBE": 1.08, "PBEsol": 1.71}, {"member": "4 atoms", "note": "Its own record lists doubts.", "r²SCAN+rVV10": 0.96, "RPBE": 0.61, "PBEsol": 1.33}, {"member": "5 atoms", "note": "Its own record lists doubts.", "r²SCAN+rVV10": 0.78, "RPBE": 0.75, "PBEsol": 0.76}, {"member": "6 atoms", "note": "Its own record lists doubts.", "r²SCAN+rVV10": 1.43, "RPBE": 1.19, "PBEsol": 1.79}], "agreement": {"margin": 0.05, "all methods": {"on_each_member's_sign": {"agree": 5, "disagree": 0}, "on_each_pair's_order": {"agree": 8, "disagree": 1, "too_close_to_tell": 1}}, "RPBE against r²SCAN+rVV10": {"on_each_member's_sign": {"agree": 5, "disagree": 0}, "on_each_pair's_order": {"agree": 9, "disagree": 1}, "mean_difference": -0.194, "mean_absolute_difference_as_percent_of_the_mean_size": 19.2, "mean_absolute_difference_in_changes_between_members_as_percent_of_their_mean_size": 37.0}, "PBEsol against r²SCAN+rVV10": {"on_each_member's_sign": {"agree": 5, "disagree": 0}, "on_each_pair's_order": {"agree": 9, "disagree": 0, "too_close_to_tell": 1}, "mean_difference": 0.266, "mean_absolute_difference_as_percent_of_the_mean_size": 27.2, "mean_absolute_difference_in_changes_between_members_as_percent_of_their_mean_size": 63.0}}}, {"quantity": "energy per atom over the bulk metal, in eV", "methods_and_checks": ["Slab DFT in our DFT code, on the lowest flat and heaped clusters that a search with learned potentials and DFT found. Each semilocal method relaxed those, and any hybrid's or VASP's values are single points. A positive binding is a gain. One that breaks or much stretches a bond of the slab counts as reacted, and is used only where no other was found, or where most clusters react. A cluster is heaped if an atom sits on top of others, or stands over 1.2 Å above one and clearly further from the slab, so an upright one counts. Any other is called flat, and can be tilted, puckered or even three-dimensional. Either may be a saddle. This method missed our own marks against measurements. In r²SCAN+rVV10, dimers' binding on metals had a median error of 47% (0.09 eV; always guessing the measured median gives 34%), too strong in 6 of 14, with the right sign in 10 of 11 changes over 0.1 eV. Lone atoms' binding, nearly all on metals, had a median error of 26% (0.53 eV; always guessing the measured median gives 15%), too strong in 21 of 26, with the right sign in 48 of 62 changes over 0.1 eV. Whether the flat cluster of six is the lower gave the observed wetting in 50 of 59 pairs, and wrongly said 'wets' in 9 and 'does not wet' in 0, while guessing that metals alone are wetted gets 50. No nitride, silica or passivated face was among these. The search can miss a form's lowest cluster, and the slab, its mesh or a sheet's cell can be too small. A search of twice the effort from another seed, on 25 random pairs whose surface mostly stays intact, ended over 0.1 eV lower for 8 of 129 structures and as much higher for 1 (by at most 1.2 eV, or 11% of that one's binding against free atoms). It found 6 forms that the first hadn't, and missed 3. With a denser mesh (and a metal one layer thicker) or a wider sheet, the binding per atom of 12 clusters of four against free atoms moved by at most 0.09 eV (2%). Heaped less flat moved by at most 0.11 eV (10% of its mean size), but for one case whose new search missed the lowest heap, by 2.0 eV."], "members": [{"member": "2 atoms", "note": "Its own record lists doubts.", "r²SCAN+rVV10": 1.49, "RPBE": 1.17, "PBEsol": 1.7}, {"member": "3 atoms", "note": "Its own record lists doubts.", "r²SCAN+rVV10": 1.19, "RPBE": 0.89, "PBEsol": 1.26}, {"member": "4 atoms", "note": "Its own record lists doubts.", "r²SCAN+rVV10": 1.11, "RPBE": 0.86, "PBEsol": 1.14}, {"member": "5 atoms", "note": "Its own record lists doubts.", "r²SCAN+rVV10": 1.09, "RPBE": 0.82, "PBEsol": 1.17}, {"member": "6 atoms", "note": "Its own record lists doubts.", "r²SCAN+rVV10": 0.98, "RPBE": 0.72, "PBEsol": 1.03}], "agreement": {"margin": 0.04, "all methods": {"on_each_member's_sign": {"agree": 5, "disagree": 0}, "on_each_pair's_order": {"agree": 8, "disagree": 0, "too_close_to_tell": 2}}, "RPBE against r²SCAN+rVV10": {"on_each_member's_sign": {"agree": 5, "disagree": 0}, "on_each_pair's_order": {"agree": 8, "disagree": 0, "too_close_to_tell": 2}, "mean_difference": -0.28, "mean_absolute_difference_as_percent_of_the_mean_size": 23.9, "mean_absolute_difference_in_changes_between_members_as_percent_of_their_mean_size": 16.1}, "PBEsol against r²SCAN+rVV10": {"on_each_member's_sign": {"agree": 5, "disagree": 0}, "on_each_pair's_order": {"agree": 9, "disagree": 0, "too_close_to_tell": 1}, "mean_difference": 0.088, "mean_absolute_difference_as_percent_of_the_mean_size": 7.5, "mean_absolute_difference_in_changes_between_members_as_percent_of_their_mean_size": 34.8}}}]}